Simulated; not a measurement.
{"material": "P6₃/mmc Zr(0001) on P4₂/ncm AuBr(001)", "family": "metals on semiconductors and insulators", "design": {"substrate": "AuBr", "film": "Zr", "fit": 1}, "method": "One abrupt interface between two stoichiometric slabs in vacuum, at 0 K, with the film strained to the substrate. Each crystal was relaxed beforehand in r²SCAN+rVV10 in VASP. The learned potential PET-MAD ranked its faces and endings, and with D3 chose the arrangement, and but for a ferromagnet set the film's thinning and inner displacements and each slab's far face, which DFT holds as they are. r²SCAN+rVV10 in our DFT code (PAW, 480 eV, dipole correction) relaxed up to 6 Å on each side of the interface, and the same atoms of each slab alone, for up to three pairs of endings. The values are those of the pair with the highest work of separation less what its two cuts cost in the potential. Band edges are those of the unstrained bulk crystals in HSE06, plus any spin–orbit shift from r²SCAN in VASP, lined up by the atoms' potentials in each slab's middle, and followed to the interface along any field there.", "check_against_measurements": {"summary": "The barriers were compared with published measurements on 249 pairs, whatever face was measured and with a pair's two barriers related by its measured gap, and were 0.45 eV off for electrons and 0.53 for holes (root mean square), with the largest misses on wide gaps. Their differences between two substrates under one metal beat predicting none, though for electrons only narrowly without the gaps of over 5 eV, but those between two metals on one substrate didn't: they were 0.44 eV off against 0.38, though 70% of those measured at 0.2 eV or more had the right sign. The works were compared with those of 62 pairs, mostly from liquid drops on ceramics or glass and then raised by 28% (the median by which the solid metals' calculated surface energies exceed their liquids' measured surface tensions), and were 0.76 J/m² too high on average, most of all on nitrides, SiC and diamond, and their differences were worse than predicting none (1.04 against 0.54 J/m²). The dipole is unchecked. Where two metals' barriers were calculated to differ by 0.65 eV or more, the measured difference was typically a third of that, so a ranking of metals is the calculation's, and may not hold in real contacts. The 25 electron barriers that were calculated at 0.6 eV or less, with 1.5 eV or more for holes, were 0.5 eV too low on average. About a fifth of the library was added after this comparison: most of its magnets, ordered alloys and semimetals, every crystal of over 24 atoms, and those with Pr, Nd or a noble gas. Eleven electron barriers with those metals, seven of them Cr's, were then 0.77 eV off, or 0.43 without Cr on BN, which was 2.2 eV too low. Three more were stopped unfinished.", "properties": {"electron barrier": {"bar": "missed, with an error in a change of substrate of 0.63 eV, against a bar of 0.40 and 1.31 for predicting no change", "least_change_taken_as_resolved": "0.65 eV"}, "hole barrier": {"bar": "missed, with an error in a change of substrate of 0.80 eV, against a bar of 0.40 and 1.71 for predicting no change", "least_change_taken_as_resolved": "0.8 eV"}}, "failed": {"a barrier's change between two metals on one substrate": "an error of 0.44 eV, against a bar of 0.40 and 0.38 for predicting no change", "work of separation": "an error in a change of 1.04 J/m², against a bar of 0.45 and 0.54 for predicting no change"}}, "warnings": ["Nothing tests whether the two crystals would react, or whether this interface could be grown. Other faces, endings or oxygen contents can give very different values."], "caution": "Some of these results are doubtful; see the notes after them.", "substrate": {"formula": "AuBr", "space_group": "P4_2/ncm", "lattice_lengths_A": [4.184, 4.184, 12.564], "face": "(001)", "cells_in_the_ending": 1, "outer_planes_before_relaxing": "Br, Au₂ at 2.0 Å", "hse06_gap_eV": 2.5, "spin_orbit_coupling_included": true, "bare_ionisation_energy_eV": 5.8, "bare_electron_affinity_eV": 3.3}, "film": {"formula": "Zr", "space_group": "P6_3/mmc", "lattice_lengths_A": [3.236, 3.236, 5.14], "face": "(0001)", "cells_in_the_ending": 1, "outer_planes_before_relaxing": "Zr, Zr at 2.6 Å", "bare_work_function_eV": 4.35}, "fit": "15 cells of Zr(0001) on 8 of AuBr(001), with [25-70] along [110], in 140.0 Å² and 171 atoms; the film is strained by +3.4% and −0.5% in the plane and −1.0% along its normal", "values": {"electron_barrier_eV": 2.09, "hole_barrier_eV": 0.41, "work_of_separation_J_per_m2": 3.7, "shortest_distance_across_A": 2.7, "interface_dipole_eV": -1.03}, "standard_errors": {}, "definitions": {"electron_barrier_eV": "The substrate's conduction edge less the Fermi level.", "hole_barrier_eV": "The Fermi level less the substrate's valence edge.", "work_of_separation_J_per_m2": "The energy to part the interface into two relaxed slabs, with the film still strained.", "shortest_distance_across_A": "The shortest distance between an atom of the substrate and one of the film.", "interface_dipole_eV": "How far joining raises the film's levels against the substrate's, from where a common vacuum level puts them."}, "search": ["the learned potential PET-MAD, with D3's dispersion, relaxed 32 placings, and has a work of separation of 3.57 J/m² for this one", "AuBr ends, before relaxing and in one cell of its face, in Br, Au₂ at 2.0 Å", "Zr ends, before relaxing and in one cell of its face, in Zr, Zr at 2.6 Å"], "other_endings": [], "bonding": "shortest distance across 2.70 Å (Zr–Br, the film's atom first); contacts within 1.17 times their covalent radii and 0.7 Å of both atoms' shortest: Zr–Br 17.1 per nm² at 2.70–2.77 Å, Zr–Au 15.0 per nm² at 2.78–2.91 Å", "structure": {"cell_A": [[8.367, 8.367, 0.0], [-8.367, 8.367, 0.0], [0.0, 0.0, 43.2]], "symbols": "Br Au Au Br Br Au Au Br Br Au Au Br Br Au Au Br Br Au Au Br Br Au Au Br Br Au Au Br Br Au Au Br Br Au Au Br Br Au Au Br Br Au Au Br Br Au Au Br Br Au Au Br Br Au Au Br Br Au Au Br Br Au Au Br Br Au Au Br Br Au Au Br Br Au Au Br Br Au Au Br Br Au Au Br Br Au Au Br Br Au Au Br Br Au Au Br Zr Zr Zr Zr Zr Zr Zr Zr Zr Zr Zr Zr Zr Zr Zr Zr Zr Zr Zr Zr Zr Zr Zr Zr Zr Zr Zr Zr Zr Zr Zr Zr Zr Zr Zr Zr Zr Zr Zr Zr Zr Zr Zr Zr Zr Zr Zr Zr Zr Zr Zr Zr Zr Zr Zr Zr Zr Zr Zr Zr Zr Zr Zr Zr Zr Zr Zr Zr Zr Zr Zr Zr Zr Zr Zr", "substrate_atoms": 96, "positions_from_the_learned_potential_A": [[-4.18, 6.27, 7.3], [-3.14, 5.22, 9.29], [-1.04, 7.31, 9.29], [-2.09, 4.18, 11.28], [-4.18, 6.28, 13.58], [-1.05, 5.23, 15.56], [-3.14, 7.32, 15.56], [-2.09, 4.18, 17.55], [-2.68, 6.6, 20.61], [-1.16, 4.52, 23.61], [1.12, 7.9, 20.74], [-1.15, 1.19, 23.91], [-4.18, 10.46, 7.3], [-3.14, 9.41, 9.29], [-1.04, 11.5, 9.29], [-2.09, 8.36, 11.28], [-4.18, 10.46, 13.58], [-1.05, 9.41, 15.56], [-3.14, 11.5, 15.56], [-2.09, 8.37, 17.55], [-4.11, 10.45, 19.59], [-1.01, 9.3, 20.73], [0.2, 11.63, 21.34], [-1.29, 7.93, 23.85], [0.0, 2.09, 7.3], [-7.32, 9.41, 9.29], [-5.23, 11.5, 9.29], [-6.27, 8.36, 11.28], [0.0, 2.09, 13.58], [-5.23, 9.41, 15.56], [1.05, 3.14, 15.56], [-6.28, 8.37, 17.55], [-7.04, 8.74, 21.15], [-6.99, 7.86, 23.76], [-2.52, 11.51, 21.33], [-4.09, 6.25, 23.91], [0.0, 6.27, 7.3], [1.05, 5.22, 9.29], [3.14, 7.31, 9.29], [2.09, 4.18, 11.28], [0.0, 6.28, 13.58], [3.14, 5.23, 15.56], [1.05, 7.32, 15.56], [2.09, 4.18, 17.55], [0.52, 4.11, 21.25], [3.13, 3.53, 21.4], [4.42, 4.62, 23.72], [-4.08, 9.57, 23.89], [0.0, 10.46, 7.3], [1.05, 9.41, 9.29], [3.14, 11.5, 9.29], [2.09, 8.36, 11.28], [-0.0, 10.46, 13.58], [3.14, 9.41, 15.56], [1.05, 11.5, 15.56], [2.09, 8.37, 17.55], [2.78, 11.73, 20.85], [3.53, 9.23, 20.81], [-2.45, 4.25, 21.1], [1.59, 6.3, 23.94], [0.0, 14.64, 7.3], [1.05, 13.59, 9.29], [-5.23, 7.31, 9.29], [2.09, 12.54, 11.28], [0.0, 14.64, 13.58], [3.14, 13.6, 15.56], [-7.32, 7.32, 15.56], [2.09, 12.55, 17.55], [-1.66, 14.79, 21.13], [0.93, 14.22, 21.31], [-5.09, 7.3, 20.77], [4.25, 11.29, 23.98], [4.19, 6.27, 7.3], [-3.14, 13.59, 9.29], [-1.04, 15.68, 9.29], [-2.09, 12.54, 11.28], [4.18, 6.28, 13.58], [-1.05, 13.6, 15.56], [5.23, 7.32, 15.56], [-2.09, 12.55, 17.55], [3.42, 6.68, 20.67], [-1.29, 11.51, 23.79], [1.34, 13.04, 23.81], [1.47, 9.69, 23.92], [4.19, 10.46, 7.3], [5.23, 9.41, 9.29], [-1.04, 3.13, 9.29], [6.28, 8.36, 11.28], [4.18, 10.46, 13.58], [-1.05, 1.05, 15.56], [5.23, 11.5, 15.56], [6.28, 8.37, 17.55], [5.96, 10.16, 20.76], [-1.23, 14.54, 23.78], [1.58, 3.06, 23.71], [4.36, 7.97, 23.88], [-2.14, 2.94, 35.9], [-0.21, 2.94, 33.5], [-2.14, 2.95, 30.91], [-0.2, 2.95, 28.36], [-2.09, 2.94, 25.81], [0.65, 1.26, 35.9], [-5.79, 9.63, 33.5], [0.65, 1.27, 30.91], [-5.73, 9.65, 28.33], [0.72, 1.29, 25.88], [-4.93, 7.96, 35.9], [-3.0, 7.96, 33.5], [-4.93, 7.97, 30.91], [-2.98, 7.92, 28.27], [-4.99, 7.92, 25.85], [3.44, 9.63, 35.9], [5.37, 9.63, 33.5], [3.44, 9.64, 30.91], [5.4, 9.61, 28.3], [3.46, 9.58, 25.86], [6.23, 7.96, 35.9], [-0.21, 16.33, 33.5], [6.23, 7.97, 30.91], [-0.18, 16.36, 28.36], [6.31, 7.9, 25.84], [0.65, 14.65, 35.9], [-5.79, 6.29, 33.5], [0.65, 14.66, 30.91], [-5.76, 6.29, 28.38], [0.63, 14.62, 25.95], [3.44, 12.98, 35.9], [-3.0, 4.61, 33.5], [3.44, 12.99, 30.91], [-3.01, 4.58, 28.31], [3.36, 12.95, 25.88], [0.65, 7.96, 35.9], [2.58, 7.96, 33.5], [0.65, 7.97, 30.91], [2.58, 7.9, 28.32], [0.63, 7.93, 25.83], [3.44, 6.28, 35.9], [5.37, 6.29, 33.5], [3.44, 6.29, 30.91], [5.39, 6.31, 28.36], [3.51, 6.25, 25.83], [-2.14, 12.98, 35.9], [-0.21, 12.98, 33.5], [-2.14, 12.99, 30.91], [-0.18, 12.98, 28.41], [-2.11, 12.98, 25.96], [0.65, 11.3, 35.9], [2.58, 11.31, 33.5], [0.65, 11.31, 30.91], [2.59, 11.27, 28.35], [0.61, 11.28, 25.93], [0.65, 4.61, 35.9], [2.58, 4.61, 33.5], [0.65, 4.62, 30.91], [2.61, 4.61, 28.33], [0.67, 4.61, 25.89], [-4.93, 11.3, 35.9], [-3.0, 11.31, 33.5], [-4.93, 11.31, 30.91], [-2.98, 11.29, 28.36], [-4.88, 11.33, 25.81], [-2.14, 9.63, 35.9], [-0.21, 9.63, 33.5], [-2.14, 9.64, 30.91], [-0.2, 9.6, 28.34], [-2.13, 9.62, 25.83], [-2.14, 6.28, 35.9], [-0.21, 6.29, 33.5], [-2.14, 6.29, 30.91], [-0.23, 6.27, 28.33], [-2.14, 6.2, 25.78]], "relaxed_positions_A": [[-4.18, 6.27, 7.3], [-3.14, 5.22, 9.29], [-1.04, 7.31, 9.29], [-2.09, 4.18, 11.28], [-4.18, 6.28, 13.58], [-1.05, 5.23, 15.56], [-3.14, 7.32, 15.56], [-2.09, 4.18, 17.55], [-2.75, 6.63, 20.7], [-1.12, 4.34, 23.64], [0.4, 9.2, 20.88], [-1.14, 1.07, 23.9], [-4.18, 10.46, 7.3], [-3.14, 9.41, 9.29], [-1.04, 11.5, 9.29], [-2.09, 8.36, 11.28], [-4.18, 10.46, 13.58], [-1.05, 9.41, 15.56], [-3.14, 11.5, 15.56], [-2.09, 8.37, 17.55], [-4.27, 10.27, 20.04], [-1.93, 10.32, 20.88], [0.41, 11.78, 21.37], [-1.2, 7.75, 23.85], [0.0, 2.09, 7.3], [-7.32, 9.41, 9.29], [-5.23, 11.5, 9.29], [-6.27, 8.36, 11.28], [0.0, 2.09, 13.58], [-5.23, 9.41, 15.56], [1.05, 3.14, 15.56], [-6.28, 8.37, 17.55], [-7.3, 8.49, 20.95], [-6.88, 7.68, 23.76], [-1.9, 13.05, 21.43], [-4.04, 6.04, 23.91], [0.0, 6.27, 7.3], [1.05, 5.22, 9.29], [3.14, 7.31, 9.29], [2.09, 4.18, 11.28], [0.0, 6.28, 13.58], [3.14, 5.23, 15.56], [1.05, 7.32, 15.56], [2.09, 4.18, 17.55], [1.16, 3.76, 21.27], [3.74, 4.38, 20.95], [4.49, 4.37, 23.68], [-4.05, 9.42, 23.82], [0.0, 10.46, 7.3], [1.05, 9.41, 9.29], [3.14, 11.5, 9.29], [2.09, 8.36, 11.28], [0.0, 10.46, 13.58], [3.14, 9.41, 15.56], [1.05, 11.5, 15.56], [2.09, 8.37, 17.55], [2.95, 11.91, 20.82], [3.2, 9.37, 20.68], [-2.4, 4.2, 21.0], [1.61, 6.09, 23.94], [0.0, 14.64, 7.3], [1.05, 13.59, 9.29], [-5.23, 7.31, 9.29], [2.09, 12.54, 11.28], [0.0, 14.64, 13.58], [3.14, 13.6, 15.56], [-7.32, 7.32, 15.56], [2.09, 12.55, 17.55], [-3.26, 14.92, 20.47], [0.61, 14.4, 21.52], [-5.12, 7.3, 20.86], [4.36, 11.13, 23.95], [4.19, 6.27, 7.3], [-3.14, 13.59, 9.29], [-1.04, 15.68, 9.29], [-2.09, 12.54, 11.28], [4.18, 6.28, 13.58], [-1.05, 13.6, 15.56], [5.23, 7.32, 15.56], [-2.09, 12.55, 17.55], [1.85, 7.21, 20.7], [-1.25, 11.25, 23.64], [1.42, 12.88, 23.79], [1.57, 9.48, 23.95], [4.19, 10.46, 7.3], [5.23, 9.41, 9.29], [-1.04, 3.13, 9.29], [6.28, 8.36, 11.28], [4.18, 10.46, 13.58], [-1.05, 1.05, 15.56], [5.23, 11.5, 15.56], [6.28, 8.37, 17.55], [6.07, 10.15, 20.77], [-1.14, 14.38, 23.79], [1.61, 2.82, 23.72], [4.41, 7.77, 23.89], [-2.1, 2.73, 35.86], [-0.17, 2.74, 33.46], [-2.09, 2.74, 30.86], [-0.17, 2.75, 28.32], [-2.06, 2.78, 25.83], [0.69, 1.06, 35.86], [-5.75, 9.43, 33.46], [0.69, 1.07, 30.86], [-5.73, 9.46, 28.32], [0.75, 1.1, 25.85], [-4.89, 7.75, 35.86], [-2.96, 7.76, 33.46], [-4.88, 7.76, 30.86], [-2.94, 7.77, 28.24], [-4.94, 7.75, 25.84], [3.48, 9.43, 35.86], [5.41, 9.43, 33.46], [3.48, 9.44, 30.86], [5.41, 9.46, 28.31], [3.48, 9.43, 25.87], [6.27, 7.75, 35.86], [-0.17, 16.13, 33.46], [6.27, 7.76, 30.86], [-0.17, 16.19, 28.34], [6.31, 7.74, 25.86], [0.69, 14.45, 35.86], [-5.75, 6.09, 33.46], [0.69, 14.46, 30.86], [-5.73, 6.12, 28.36], [0.68, 14.48, 25.94], [3.48, 12.77, 35.86], [-2.96, 4.41, 33.46], [3.48, 12.79, 30.86], [-2.97, 4.42, 28.3], [3.4, 12.78, 25.88], [0.69, 7.75, 35.86], [2.62, 7.76, 33.46], [0.69, 7.76, 30.86], [2.62, 7.73, 28.31], [0.67, 7.76, 25.86], [3.48, 6.08, 35.86], [5.41, 6.09, 33.46], [3.48, 6.09, 30.86], [5.41, 6.11, 28.33], [3.53, 6.05, 25.83], [-2.1, 12.77, 35.86], [-0.17, 12.78, 33.46], [-2.09, 12.79, 30.86], [-0.17, 12.8, 28.36], [-2.08, 12.78, 25.88], [0.69, 11.1, 35.86], [2.62, 11.11, 33.46], [0.69, 11.11, 30.86], [2.59, 11.1, 28.33], [0.63, 11.16, 25.86], [0.69, 4.41, 35.86], [2.62, 4.41, 33.46], [0.69, 4.42, 30.86], [2.63, 4.42, 28.31], [0.69, 4.39, 25.85], [-4.89, 11.1, 35.86], [-2.96, 11.11, 33.46], [-4.88, 11.11, 30.86], [-2.96, 11.1, 28.3], [-4.89, 11.13, 25.82], [-2.1, 9.43, 35.86], [-0.17, 9.43, 33.46], [-2.09, 9.44, 30.86], [-0.19, 9.44, 28.31], [-2.09, 9.48, 25.77], [-2.1, 6.08, 35.86], [-0.17, 6.09, 33.46], [-2.09, 6.09, 30.86], [-0.19, 6.07, 28.31], [-2.08, 6.03, 25.78]], "largest_force_eV_per_A": 0.067}, "notes_on_the_results": {"known_limit": "The crystals have begun to react or mix, which the values include, where atoms have lost at least half of their shortest bonds to their own crystal and are bonded to the other: 6 Au of AuBr (from Br to Zr) and 8 Br of AuBr (from Au to Zr). Against measurements of liquid metals on crystals with a gap, this method's works of separation did worse than predicting no change. They are those of ideal, clean faces, and can be many times the measured ones, above all on diamond, SiC and nitrides.", "warnings": ["The interface has rearranged, moving an atom of Br in AuBr by 4.8 Å. The work includes that, and another search could end elsewhere."]}, "run_times": ["structure search with the learned potential PET-MAD and D3 (171 atoms): 327 s on 16 vCPUs (Intel Xeon).", "r²SCAN+rVV10 potentials and edges of a bulk crystal in our DFT code (8 atoms): 5 s on 16 vCPUs (AMD EPYC).", "HSE06 band edges of a bulk crystal in our DFT code (8 atoms): 9 s on 16 vCPUs (AMD EPYC).", "r²SCAN+rVV10 relaxation of a slab in our DFT code, 3 runs (75 to 171 atoms): 39 to 1,940 s each on 16 vCPUs (AMD EPYC, Intel Xeon).", "r²SCAN+rVV10 single point of a slab in our DFT code (171 atoms): 466 s on 60 vCPUs (AMD EPYC).", "r²SCAN+rVV10 single point of a slab in our DFT code (96 atoms): 219 s on 16 vCPUs (AMD EPYC).", "r²SCAN+rVV10 single point of a slab in our DFT code (75 atoms): 260 s on 16 vCPUs (AMD EPYC)."]}